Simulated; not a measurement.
{"subject": "Segregation of Ru to the Σ7 (111) twist boundary of Cu (fcc)", "series": ["Guests at the Σ7 (111) twist boundary of Cu (fcc), in which the guest changes", "Ru at the grain boundaries of Cu (fcc), in which the boundary changes", "Ru at the Σ7 (111) twist boundary of fcc metals, in which the host changes"], "method": "Plane-wave PAW r²SCAN, at a cutoff of 450 eV, with no spin–orbit coupling, zero-point energy or entropy. The periodic cell has 273 sites and one guest for every 1.16 nm² of the boundary, 11.6 Å from its images. Its size is fixed, and its second boundary, whose atoms are held, is 14.6 Å away. The learned potential PET-MAD proposed forms at the boundary from 43 starts. r²SCAN relaxed 17 of those forms, mostly the likeliest to be lowest. The perfect crystal, in a cell of 108 sites, was searched likewise. The starts had the guest both on sites and in holes, and an atom that it replaces goes to the perfect crystal. The boundary has more symmetry than the whole cell, so some of the forms that were relaxed may be near copies. Only the lowest of any that match is listed. A guest beside a vacancy wasn't tried, and a large one may lie lower there. Relaxations ran to 0.015 eV/Å, looser than the program's default, on 4 k-points with a Gaussian smearing of 0.25 eV. Each energy is a single point on 20 k-points, at a smearing of 0.15 eV, with a search for lower electronic states, extrapolated to no smearing. In those the program solves a few k-points and interpolates to the rest, which isn't its default, and the search's trials take a coarser mesh. The other cells' meshes are about as dense. The other methods are such single points on r²SCAN's lowest structures, scaled to their own volume of Cu: PBEsol (360 eV, lengths × 0.9964) and RPBE (360 eV, lengths × 1.0269). Neighbours are an element's atoms up to 1.25 times as far as its nearest. A segregation energy is a form's energy less that of the guest's lowest form in the perfect crystal, so a negative one means that the boundary binds it. Whether the guest would dissolve or precipitate isn't tested.", "known_errors": "In our tests on 14 cases in metals, twice the area moved the lowest segregation energy by 0.04 eV on average (6% of the mean size, and at most 0.20 eV), and the change in the work of separation by 0.05 eV on average (5% of the mean size, and at most 0.39 eV). Harder searches on other potentials found a form over 0.05 eV lower, in the bulk or at the boundary, in none of 40 random cases, and on the faces in 1 of 40.", "lab_check": "This sort missed its lab check, of segregation energies in metals. Differences between guests' enthalpies in one metal were off by 0.43 eV, or 139% of their measured size. The median of three of our higher-energy boundaries stood for a polycrystal. Ours is the lowest site's energy at 0 K, while a measurement is made hot, and averages over many sites.", "clean_boundary": {"method": "r²SCAN", "crystal": "fcc", "sigma": 7, "disorientation_deg": 38.21, "energy_J_m2": 0.41, "excess_volume_A": 0.11, "work_of_separation_J_m2": 2.73, "roomiest_hole_radius_A": 1.83, "roomiest_hole_radius_in_the_bulk_A": 1.79, "repeat_in_coincidence_cells": 1, "found_by": "A search of 3,445 trials on interatomic potentials, ranked by the learned PET-MAD, varied the grains' slide, the boundary's number of atoms and its repeat, at the crystal's composition. r²SCAN relaxed the lowest candidates, and this is the lowest of those that ended soundly, or the simplest that ties with it. Another form lies within 3% of its energy."}, "in_the_perfect_crystal": [{"form": "in place of Cu", "r²SCAN": {"site_without_the_guest": {"neighbours": "12 Cu at a mean 2.53 Å", "Voronoi_volume_A3": 11.4}, "guest_to_neighbours_A": {"Cu": [2.55, 2.55, 2.56, 2.56, 2.56, 2.56, 2.56, 2.56, 2.56, 2.56, 2.56, 2.56]}, "guest_Voronoi_volume_A3": 11.8, "largest_move_of_the_host_A": 0.03, "guest_Bader_charge_e": -0.25, "guest_Hirshfeld_moment_muB": 0.0}, "PBEsol": {"guest_Hirshfeld_moment_muB": 0.0}, "RPBE": {"guest_Hirshfeld_moment_muB": 0.0}}], "at_the_boundary": [{"form": "in place of Cu, 3.1 Å from the plane (the tightest site)", "r²SCAN": {"site_without_the_guest": {"neighbours": "12 Cu at a mean 2.53 Å", "Voronoi_volume_A3": 11.5}, "guest_to_neighbours_A": {"Cu": [2.55, 2.55, 2.55, 2.55, 2.55, 2.55, 2.57, 2.57, 2.57, 2.58, 2.58, 2.58]}, "guest_Voronoi_volume_A3": 11.9, "largest_move_of_the_host_A": 0.05, "guest_Bader_charge_e": -0.24, "guest_Hirshfeld_moment_muB": 0.0, "segregation_energy_eV": 0.02}, "PBEsol": {"guest_Hirshfeld_moment_muB": 0.0}, "RPBE": {"guest_Hirshfeld_moment_muB": 0.0}}, {"form": "in place of Cu, 1.1 Å from the plane", "r²SCAN": {"site_without_the_guest": {"neighbours": "12 Cu at a mean 2.56 Å", "Voronoi_volume_A3": 11.7}, "guest_to_neighbours_A": {"Cu": [2.47, 2.51, 2.53, 2.53, 2.57, 2.58, 2.59, 2.59, 2.6, 2.6, 2.62, 2.8]}, "guest_Voronoi_volume_A3": 12.1, "largest_move_of_the_host_A": 0.08, "guest_Bader_charge_e": -0.24, "guest_Hirshfeld_moment_muB": 0.0, "segregation_energy_eV": 0.04}}, {"form": "in place of Cu, 1.1 Å from the plane (the roomiest site)", "r²SCAN": {"site_without_the_guest": {"neighbours": "10 Cu at a mean 2.51 Å", "Voronoi_volume_A3": 11.9}, "guest_to_neighbours_A": {"Cu": [2.4, 2.5, 2.53, 2.57, 2.58, 2.58, 2.59, 2.61, 2.62, 2.62, 2.83, 2.98]}, "guest_Voronoi_volume_A3": 12.4, "largest_move_of_the_host_A": 0.15, "guest_Bader_charge_e": -0.21, "guest_Hirshfeld_moment_muB": 0.06, "segregation_energy_eV": 0.11}}], "lowest_form": {"segregation_energy_eV": {"r²SCAN": 0.02, "PBEsol": 0.02, "RPBE": 0.04}, "agreement": "In r²SCAN, PBEsol and RPBE the value is within 0.05 eV of zero."}, "cohesion": {"method": "The cell is parted at the weakest cut that was found for the clean boundary (others may be as weak) by 13 Å of vacuum, with a dipole correction, and relaxed. The change in the work of separation is the guest's energy on the faces less that in its lowest form at the boundary (Rice and Wang's measure), so a positive one strengthens it and a negative one embrittles it. This is ideal brittle parting, with no plasticity, and it matters only as far as the guest gathers there. r²SCAN relaxed 2 of the potential's forms on the faces.", "lab_check": "This sort passed its lab check, of the sign of a guest's effect on cohesion in metals. Most of those measurements are loose, and the size of the change is unchecked.", "with_the_guest_in_its_lowest_form_on_or_just_under_either_face": {"form": "in place of Cu, 2.0 Å beneath the outermost plane of a face", "r²SCAN": {"site_without_the_guest": {"neighbours": "12 Cu at a mean 2.52 Å", "Voronoi_volume_A3": 11.4}, "guest_to_neighbours_A": {"Cu": [2.52, 2.52, 2.52, 2.56, 2.56, 2.56, 2.56, 2.56, 2.56, 2.58, 2.58, 2.58]}, "guest_Voronoi_volume_A3": 11.8, "largest_move_of_the_host_A": 0.06, "guest_Bader_charge_e": -0.22, "guest_Hirshfeld_moment_muB": 0.0, "change_in_work_function_eV": 0.02, "segregation_energy_eV": 0.11}, "PBEsol": {"guest_Hirshfeld_moment_muB": 0.0}, "RPBE": {"guest_Hirshfeld_moment_muB": 0.0}, "change_in_work_of_separation_eV_per_guest": {"r²SCAN": 0.09, "PBEsol": 0.1, "RPBE": 0.07}, "at_this_coverage": {"r²SCAN": {"J_m2": 0.01, "percent_of_the_clean_work": 0.5}}, "agreement": "The methods agree on the sign. In r²SCAN, PBEsol and RPBE it raises the work of separation of the boundary. They span 0.03 eV, or 30% of the largest."}, "with_the_guest_left_where_that_cut_finds_it": "the same form"}, "structure": {"about": "The lowest form at the boundary, relaxed in r²SCAN, in Å, from the guest outwards. The boundary is normal to z.", "cell": [[10.034, 5.793, 0.0], [-10.034, 5.793, 0.0], [0.919, 1.847, 27.057]], "atoms": "Ru 0.00 0.00 0.00; Cu 0.92 1.19 -2.05; Cu -1.92 1.68 0.02; Cu 2.41 0.84 0.04; Cu -0.47 -2.51 0.04; Cu -2.42 -0.81 0.02; Cu 1.94 -1.66 0.02; Cu -0.96 -1.10 2.11; Cu -1.44 0.28 -2.11; Cu 0.52 -1.42 -2.08; Cu 0.49 2.53 0.03; Cu -0.47 1.40 2.11; Cu 1.45 -0.27 2.11; Cu -1.85 -2.15 -2.00; Cu 2.82 -0.54 -2.06; Cu 0.97 -2.75 2.10; Cu -0.94 2.78 -2.06; Cu -2.86 0.57 2.10; Cu 1.92 2.22 2.10; Cu 3.35 1.89 -1.99; Cu -0.49 -0.92 -4.21; Cu -3.36 1.89 -1.99; Cu -2.86 -3.29 0.04; Cu 4.30 -0.80 0.02; Cu 2.41 -3.01 -2.07; Cu 1.46 -4.13 0.02; Cu -1.43 4.15 0.03; Cu -3.35 -1.92 2.10; Cu -1.43 -3.58 2.11; Cu -4.32 0.83 0.04; Cu 2.88 3.32 0.04; Cu 3.36 -1.92 2.10; Cu -0.01 -3.93 -1.99; Cu -2.38 3.05 2.10; Cu 3.84 0.57 2.10; Cu -1.42 0.29 4.16; Cu 0.48 -1.36 4.17; Cu 0.01 3.89 2.09; Cu -3.87 -0.54 -2.07; Cu 0.96 1.12 4.17; Cu 1.50 3.65 -2.01; Cu -0.90 1.54 -4.20; Cu 1.54 0.68 -4.26; Cu 1.95 -1.76 -4.18; Cu 3.84 -3.29 0.04; Cu -4.78 -1.65 0.03; Cu -2.81 -0.08 -4.21; Cu -3.82 3.32 0.04; Cu -0.97 -4.97 0.04; Cu -1.91 -2.20 4.16; Cu 4.81 1.67 0.03; Cu 0.95 5.00 0.02; Cu 2.88 -0.54 4.17; Cu -0.95 2.78 4.16; Cu 0.95 3.14 -4.24; Cu 0.05 -3.35 -4.26; Cu -2.39 -2.64 -4.24; Cu -4.27 -3.00 -2.06; Cu 0.48 -5.22 2.09; Cu 4.83 -2.15 -2.00; Cu -0.52 5.24 -2.06; Cu 5.26 0.28 -2.08; Cu -4.77 2.22 2.10; Cu -5.26 -0.27 2.10; Cu 2.39 -3.02 4.16; Cu 0.01 -3.85 4.16; Cu -3.82 -0.54 4.16; Cu 4.30 3.04 2.10; Cu -3.34 1.94 4.16; Cu 1.44 3.60 4.15; Cu 3.35 1.94 4.16; Cu 3.89 -0.08 -4.20; Cu -3.30 2.44 -4.26; Cu 3.38 2.43 -4.26; Cu -1.39 4.04 -4.17; Cu 5.74 -1.09 2.10; Cu -5.78 1.16 -2.02; Cu 0.02 0.03 6.24; Cu 0.99 -0.67 -6.28; Cu -1.40 0.18 -6.28; Cu 2.45 -4.26 -4.19; Cu -4.74 -1.75 -4.17; Cu 0.52 1.81 -6.29; Cu 4.30 -2.64 -4.24; Cu -6.17 -1.40 -2.05; Cu 6.69 0.00 0.02; Cu -6.69 0.00 0.01; Cu -2.37 -0.80 6.21; Cu 4.79 -2.19 4.16; Cu -5.16 0.69 -4.24; Cu 6.22 1.39 2.10; Cu -0.47 -2.48 6.22; Cu 0.48 2.51 6.22; Cu 5.27 0.29 4.16; Cu 1.90 -1.64 6.23; Cu -0.47 5.26 4.16; Cu -1.90 1.68 6.23; Cu 2.41 0.83 6.24; Cu -0.93 -2.30 -6.29; Cu -1.81 -5.11 -4.23; Cu 2.92 1.01 -6.30; Cu -1.86 2.66 -6.28; Cu -5.72 1.12 4.16; Cu 1.49 -3.14 -6.28; Cu -3.31 -1.47 -6.27; Cu 3.38 -1.47 -6.27; Cu 5.79 1.53 -4.19; Cu -3.78 1.01 -6.29; Cu 6.20 -0.93 -4.19; Cu -7.16 1.39 2.09; Cu 2.42 3.49 -6.29; Cu -2.87 -3.29 6.22; Cu -6.21 -1.36 4.16; Cu 1.44 -4.12 6.23; Cu 0.03 4.32 -6.26; Cu 5.74 2.78 4.16; Cu 2.87 3.31 6.22; Cu -4.28 0.83 6.24; Cu 7.20 -1.40 -2.05; Cu 4.32 -0.80 6.22; Cu -1.44 4.16 6.24; Cu -0.43 -4.79 -6.29; Cu 7.60 1.16 -2.01; Cu -2.83 -3.98 -6.28; Cu -7.64 -1.09 2.09; Cu -3.82 3.31 6.22; Cu -4.78 -1.63 6.23; Cu 0.98 4.99 6.21; Cu 4.78 1.68 6.23; Cu 5.30 0.18 -6.27; Cu 0.04 0.45 -8.34; Cu -7.18 -0.93 -4.19; Cu -8.12 0.28 -2.08; Cu -0.89 -1.13 8.27; Cu 8.12 -0.27 2.10; Cu 7.17 -1.36 4.17; Cu -0.49 1.43 8.31; Cu 1.45 -0.25 8.33; Cu -5.70 -0.67 -6.27; Cu 0.51 -2.03 -8.34; Cu -1.88 -1.20 -8.34; Cu 2.42 -0.37 -8.34; Cu -5.20 -3.13 -6.27; Cu 1.87 2.19 8.26; Cu -2.35 1.29 -8.34; Cu 7.65 1.12 4.17; Cu -2.81 0.57 8.31; Cu 0.95 -2.76 8.31; Cu 1.95 2.11 -8.35; Cu 5.76 -2.30 -6.29; Cu -0.44 2.94 -8.34; Cu -6.17 1.82 -6.28; Cu -3.33 -1.85 8.24; Cu 3.36 -1.85 8.24; Cu -8.11 0.30 4.16; Cu -1.48 -3.60 8.26; Cu -6.67 0.03 6.24; Cu -6.21 2.51 6.21; Cu 0.02 3.95 8.24; Cu 6.70 0.03 6.24; Cu -2.39 3.04 8.31; Cu 3.88 0.57 8.31; Cu -1.40 -3.68 -8.34; Cu 2.91 -2.85 -8.34; Cu -4.27 -0.37 -8.34; Cu 4.34 1.29 -8.34; Cu 0.99 -4.51 -8.34; Cu -3.78 -2.85 -8.34; Cu 4.81 -1.20 -8.34; Cu 2.45 4.66 8.27; Cu -4.82 2.19 8.26; Cu -4.74 2.11 -8.35; Cu 4.30 3.04 8.31; Cu -5.24 -0.25 8.33; Cu 7.68 -0.67 -6.26; Cu 5.80 -1.13 8.27; Cu -8.09 0.18 -6.27; Cu -9.49 -0.08 -4.20; Cu -0.44 -0.92 -10.41; Cu 6.20 1.43 8.31; Cu 0.52 0.94 10.45; Cu 1.47 0.73 -10.41; Cu -0.92 1.56 -10.40; Cu -6.17 -2.03 -8.34; Cu 0.94 -1.52 10.44; Cu -1.50 -0.67 10.49; Cu -6.65 0.45 -8.34; Cu 6.73 0.45 -8.34; Cu 1.95 -1.75 -10.40; Cu -1.91 1.76 10.42; Cu -2.83 -0.09 -10.40; Cu 2.84 0.09 10.45; Cu 0.99 3.22 -10.40; Cu 0.04 -3.40 -10.41; Cu -2.35 -2.57 -10.40; Cu -0.91 -3.15 10.50; Cu 0.00 3.36 10.51; Cu 9.09 0.83 6.24; Cu -7.18 1.43 8.31; Cu 2.44 2.65 10.50; Cu 3.86 -0.09 -10.40; Cu -3.85 0.09 10.45; Cu -3.31 2.39 -10.41; Cu 3.38 2.39 -10.41; Cu 7.20 -2.03 -8.34; Cu -1.39 4.05 -10.40; Cu 1.43 -4.03 10.42; Cu -3.34 -2.43 10.51; Cu 3.35 -2.43 10.51; Cu 2.43 -4.23 -10.40; Cu -2.41 4.27 10.44; Cu 4.34 -2.57 -10.41; Cu -4.74 -1.75 -10.40; Cu 4.78 1.76 10.42; Cu -4.25 2.65 10.50; Cu 8.14 -0.25 8.33; Cu -5.22 0.73 -10.40; Cu -1.87 -5.06 -10.40; Cu 5.19 -0.67 10.49; Cu 1.85 5.12 10.49; Cu 0.51 -5.88 -10.41; Cu -0.50 5.88 10.45; Cu -4.26 -4.23 -10.40; Cu -8.57 -1.20 -8.34; Cu -5.75 -1.52 10.44; Cu -6.17 0.94 10.45; Cu 6.25 -0.92 -10.40; Cu 9.11 -0.37 -8.34; Cu 1.00 -0.64 -12.47; Cu -1.39 0.19 -12.47; Cu -0.95 0.68 12.52; Cu 0.52 1.84 -12.46; Cu 1.43 -0.17 12.53; Cu -9.50 0.57 8.31; Cu -7.13 -0.92 -10.40; Cu -0.48 -1.81 12.54; Cu -0.92 -2.29 -12.47; Cu 7.21 0.94 10.45; Cu 0.97 2.31 12.54; Cu 2.90 1.01 -12.47; Cu -1.88 2.67 -12.46; Cu -2.88 -1.00 12.54; Cu 1.47 -3.13 -12.46; Cu 1.90 -2.65 12.52; Cu -3.30 -1.47 -12.47; Cu -1.45 3.14 12.52; Cu 3.39 -1.47 -12.47; Cu -3.34 1.48 12.52; Cu 3.35 1.48 12.52; Cu -3.79 1.01 -12.47; Cu 3.81 -1.00 12.54; Cu 0.04 4.33 -12.47; Cu 0.01 -4.31 12.52; Cu -0.44 -4.78 -12.47; Cu -2.83 -3.95 -12.46; Cu 0.47 4.79 12.54; Cu 2.87 3.99 12.54; Cu 5.29 0.19 -12.47; Cu -5.25 -0.17 12.53; Cu 3.86 -3.95 -12.46; Cu -3.82 3.99 12.54; Cu -5.69 -0.64 -12.47; Cu 5.74 0.68 12.52; Cu -5.22 -3.12 -12.46; Cu 5.77 -2.29 -12.47; Cu 5.24 3.14 12.52; Cu -5.72 2.31 12.54; Cu 7.69 -0.64 -12.46; Cu -7.64 0.68 12.52; Cu -7.61 -2.29 -12.47; Cu -8.08 0.19 -12.47; Cu 7.66 2.31 12.54; Cu 8.12 -0.17 12.53"}, "run_times": ["relaxations with the learned potential PET-MAD, which propose the guest's sites, 3 runs (108 to 273 atoms): 247 to 630 s each on 16 vCPUs (AMD EPYC).", "r²SCAN relaxation, 4 runs (108 to 109 atoms): 95 to 353 s each on 8 vCPUs (AMD EPYC).", "r²SCAN single point, with a search for lower electronic states, in the DFT code (108 atoms): 354 s on 16 vCPUs (AMD EPYC).", "r²SCAN single point, with a search for lower electronic states, in the DFT code, 2 runs (108 to 273 atoms): 28 to 140 s each on one H200.", "PBEsol stresses of the perfect crystal, for its lattice, in the DFT code (1 atoms): 4 s on 16 vCPUs (AMD EPYC).", "PBEsol single point, with a search for lower electronic states, in the DFT code, 2 runs (108 atoms): 319 to 565 s each on 8 vCPUs (AMD EPYC).", "RPBE stresses of the perfect crystal, for its lattice, in the DFT code (1 atoms): 5 s on 16 vCPUs (AMD EPYC).", "RPBE single point, with a search for lower electronic states, in the DFT code, 2 runs (108 atoms): 466 to 758 s each on 8 vCPUs (AMD EPYC).", "r²SCAN relaxation, 10 runs (273 atoms): 374 to 2,720 s each on 32 vCPUs (AMD EPYC, AMD EPYC 9755, Intel Xeon).", "r²SCAN relaxation, 12 runs (273 atoms): 24 to 57 s each on one H100.", "r²SCAN single point, with a search for lower electronic states, in the DFT code (273 atoms): 1,447 s on 32 vCPUs (Intel Xeon).", "r²SCAN single point, with a search for lower electronic states, in the DFT code, 8 runs (273 atoms): 85 to 186 s each on one H100.", "PBEsol single point, with a search for lower electronic states, in the DFT code, 2 runs (273 atoms): 54 to 65 s each on one H100.", "PBEsol single point, with a search for lower electronic states, in the DFT code, 2 runs (273 atoms): 43 to 69 s each on one H200.", "RPBE single point, with a search for lower electronic states, in the DFT code, 2 runs (273 atoms): 65 to 79 s each on one H100.", "RPBE single point, with a search for lower electronic states, in the DFT code, 2 runs (273 atoms): 49 to 71 s each on one H200.", "r²SCAN relaxation (273 atoms): 20 s on one H200."]}